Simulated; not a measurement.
{"subject": "Diffusion of F along the Σ9 (114)[1-10] symmetric tilt boundary of W (bcc)", "series": ["Solutes and the host's own atoms diffusing along the Σ9 (114)[1-10] symmetric tilt boundary of W (bcc), in which the moving element changes", "Diffusion of F along grain boundaries of W (bcc), in which the boundary changes", "Diffusion of F along the Σ9 (114)[1-10] symmetric tilt boundary of metals, in which the host changes"], "method": "Plane-wave PAW r²SCAN, at a cutoff of 570 eV, with no spin–orbit coupling, zero-point energy, tunnelling or entropy. The periodic cell has 136 sites and one defect, 9.0 Å from its images. Its size is fixed, as are the atoms at its second boundary, 13.0 Å away. The perfect crystal's cell has 128 sites, and meshes that are about as dense. A learned potential proposed the defect's forms and the hops between them, some of several atoms at once, within about 4.5 Å of the boundary. An optimiser of ours then relaxed on r²SCAN's forces the forms that might be lowest, and the forms and saddles of the lowest routes, aiming at 0.03 eV/Å, on 4 k-points and with a Gaussian smearing of 0.25 eV. Those runs had no spin. For some lesser hop it found only a path that stays under the route's top, and no saddle. Hops in which atoms pass from site to site in a ring round the cell were left out. Each relaxed hop was traced from end to end, in steps that move no atom by more than about 1 Å, so a short one may have no points but its ends and its top. No frequencies were calculated. Each energy is a single point on 24 k-points, with a search for lower electronic states, extrapolated from a smearing of 0.15 eV. There the program solves a few k-points and interpolates to the rest, and the search's trials take a coarser mesh. The other methods are such single points on r²SCAN's deciding structures, on 24 k-points, scaled to their own volume of W: PBEsol (510 eV, lengths × 0.9952) and RPBE (510 eV, lengths × 1.0091). Lengths, charges and moments are r²SCAN's. A route is a chain of hops that carries F on without end, at least partly along the named direction, and its migration barrier is its highest point over that defect's lowest form. A guest and its vacancy or extra atom travel together, within about half the cell's width, so routes on which they part are left out. Each activation energy counts from the lowest state in its own cell, so where the boundary binds the mover it can have a higher one than the crystal and still carry more. An activation energy adds the cost of forming that defect from the lowest state of F in the same cell, with the host's atoms taken from or given to the perfect crystal.", "known_errors": "In random cases without a gap, a second search, twice as hard and on another potential, changed the easiest direction's value by 0.03 eV on average (2% of the mean value), and by over 0.1 eV in 4 of 32, and the other direction's by 0.02 eV on average (1% of the mean value), and by over 0.1 eV in 3 of 32. In tests, mostly of metals' grain boundaries, a new search in a cell of about twice the area changed the easiest direction's value by 0.15 eV on average (8% of the mean value), and by over 0.1 eV in 7 of 12, and the other direction's by 0.13 eV on average (6% of the mean value), and by over 0.1 eV in 3 of 11. One ordered boundary or interface at 0 K isn't a real one, which is more disordered and has many routes.", "lab_check": "This sort missed its lab check, of activation energies in metals. Differences between guests in one metal were off by 0.41 eV, or 148% of their measured size. Differences between metals' self-diffusion were off by 0.50 eV, or 54% of their measured size. Most guests' measurements are of the triple product, which includes segregation, and were compared with the route's top over the guest in the perfect crystal. The median of three of our higher-energy boundaries stood for a polycrystal. Each was taken in its easiest direction, though a real polycrystal needs the harder ones too.", "clean_boundary": {"method": "r²SCAN", "crystal": "bcc", "sigma": 9, "disorientation_deg": 38.94, "energy_J_m2": 2.654, "excess_volume_A": 0.35, "work_of_separation_J_m2": 5.47, "roomiest_hole_radius_A": 2.22, "roomiest_hole_radius_in_the_bulk_A": 1.77, "repeat_in_coincidence_cells": 1, "found_by": "A search of 4,197 trials on interatomic potentials, ranked by the learned PET-MAD, varied the grains' slide, the boundary's number of atoms and its repeat, at the crystal's composition. r²SCAN relaxed the lowest candidates, and this is the lowest of those that ended soundly, or the simplest that ties with it."}, "in_the_perfect_crystal": [{"defect": "F on a site", "searched": {"PET-MAD": {"starts": 5, "forms": 2}, "r²SCAN": {"forms": 1}}, "forms": [{"form": "A", "F": {"neighbours_A": {"W": [2.19, 2.33, 2.34, 2.34, 2.35]}, "next_atom_beyond_those_A": 3.35, "Voronoi_volume_A3": 14.9, "from_the_nearest_W_site_A": 1.06, "Bader_charge_e": -0.79}, "over_the_lowest_form_eV": {"r²SCAN": 0.0}}], "lowest_form_over_the_lowest_state_of_F_here_eV": {"r²SCAN": 0.0, "PBEsol": 0.0, "RPBE": 0.0}}, {"defect": "F in place of W, with one W vacancy", "not_calculated": "The learned potential put this defect's forms, and any routes that it found, over 1 eV above another's."}, {"defect": "F as an interstitial", "searched": {"PET-MAD": {"starts": 22, "forms": 2, "paths": 70}, "r²SCAN": {"forms": 1, "paths": 5, "further_tops_looked_at": 5}}, "forms": [{"form": "A", "F": {"neighbours_A": {"W": [2.01, 2.01, 2.02, 2.02]}, "next_atom_beyond_those_A": 2.9, "Voronoi_volume_A3": 10.8, "Bader_charge_e": -0.84}, "over_the_lowest_form_eV": {"r²SCAN": 0.0}}], "lowest_form_over_the_lowest_state_of_F_here_eV": {"r²SCAN": 0.59, "PBEsol": 0.68, "RPBE": 0.81}, "main_hops": [{"hop": 1, "between_forms": ["A", "A"], "atoms_that_move_A": [["F", 1.12]], "F_at_the_top": {"neighbours_A": {"W": [1.97, 1.97, 2.04, 2.37, 2.37]}, "next_atom_beyond_those_A": 2.8, "Voronoi_volume_A3": 10.9, "Bader_charge_e": -0.85}, "top_over_its_two_ends_eV": {"r²SCAN": [0.37, 0.37]}, "top_over_the_lowest_form_eV": {"r²SCAN": 0.37}}], "lowest_route_in_any_direction": {"hops_in_a_repeat": 4, "repeat_A": 3.17, "highest_hop": 1, "migration_barrier_eV": {"r²SCAN": 0.37, "PBEsol": 0.36, "RPBE": 0.33}}}], "at_the_boundary": [{"defect": "F on a site", "searched": {"PET-MAD": {"starts": 28, "forms": 12}, "r²SCAN": {"forms": 1}}, "forms": [{"form": "A", "F": {"height_A": 1.25, "neighbours_A": {"W": [2.08, 2.12]}, "next_atom_beyond_those_A": 2.93, "Voronoi_volume_A3": 17.6, "from_the_nearest_W_site_A": 0.86, "Bader_charge_e": -0.79}, "over_the_lowest_form_eV": {"r²SCAN": 0.0}}], "lowest_form_over_the_lowest_state_of_F_here_eV": {"r²SCAN": 1.04, "PBEsol": 1.04, "RPBE": 0.85}}, {"defect": "F in place of W, with one W vacancy", "not_calculated": "The learned potential put this defect's forms, and any routes that it found, over 1 eV above another's."}, {"defect": "F as an interstitial", "searched": {"PET-MAD": {"starts": 99, "forms": 43, "paths": 950}, "r²SCAN": {"forms": 7, "paths": 4, "further_tops_looked_at": 35}}, "forms": [{"form": "A", "F": {"height_A": 0.08, "neighbours_A": {"W": [2.14, 2.2, 2.32, 2.35]}, "next_atom_beyond_those_A": 2.82, "Voronoi_volume_A3": 14.2, "Bader_charge_e": -0.82}, "over_the_lowest_form_eV": {"r²SCAN": 0.0}}, {"form": "B", "F": {"height_A": 0.06, "neighbours_A": {"W": [2.13, 2.19, 2.34, 2.34]}, "next_atom_beyond_those_A": 2.83, "Voronoi_volume_A3": 14.2, "Bader_charge_e": -0.82}, "over_the_lowest_form_eV": {"r²SCAN": 0.0}}, {"form": "C", "F": {"height_A": 1.03, "neighbours_A": {"W": [2.11, 2.14, 2.15, 2.26]}, "next_atom_beyond_those_A": 2.69, "Voronoi_volume_A3": 13.6, "Bader_charge_e": -0.82}, "over_the_lowest_form_eV": {"r²SCAN": 0.37}}, {"form": "D", "F": {"height_A": 1.02, "neighbours_A": {"W": [2.11, 2.14, 2.14, 2.27]}, "next_atom_beyond_those_A": 2.68, "Voronoi_volume_A3": 13.6, "Bader_charge_e": -0.82}, "over_the_lowest_form_eV": {"r²SCAN": 0.43}}, {"form": "E", "F": {"height_A": 0.67, "neighbours_A": {"W": [2.04, 2.05, 2.14, 2.5]}, "next_atom_beyond_those_A": 3.07, "Voronoi_volume_A3": 14.0, "Bader_charge_e": -0.81}, "over_the_lowest_form_eV": {"r²SCAN": 0.54}}], "lowest_form_over_the_lowest_state_of_F_here_eV": {"r²SCAN": 0.0, "PBEsol": 0.0, "RPBE": 0.0}, "main_hops": [{"hop": 1, "between_forms": ["D", "C"], "atoms_that_move_A": [["W", 0.59]], "W_at_the_top": {"height_A": 0.19, "neighbours_A": {"W": [2.65, 2.85, 2.92, 2.97, 2.97, 3.05, 3.07, 3.1, 3.26, 3.27, 3.28, 3.28, 3.44, 3.45, 3.47, 3.49]}, "next_atom_beyond_those_A": 3.97, "Voronoi_volume_A3": 19.9, "Bader_charge_e": 0.3}, "top": "Its higher end, as no barrier was found between the two.", "top_over_its_two_ends_eV": {"r²SCAN": [0.0, 0.06]}, "top_over_the_lowest_form_eV": {"r²SCAN": 0.43}}, {"hop": 2, "between_forms": ["D", "E"], "atoms_that_move_A": [["F", 2.28]], "F_at_the_top": {"height_A": 1.35, "neighbours_A": {"W": [2.13, 2.2, 2.21, 2.43]}, "next_atom_beyond_those_A": 2.76, "Voronoi_volume_A3": 13.4, "Bader_charge_e": -0.83}, "top_over_its_two_ends_eV": {"r²SCAN": [0.49, 0.38]}, "top_over_the_lowest_form_eV": {"r²SCAN": 0.92}}, {"hop": 3, "between_forms": ["C", "E"], "atoms_that_move_A": [["F", 2.28]], "F_at_the_top": {"height_A": 1.35, "neighbours_A": {"W": [2.13, 2.2, 2.21, 2.42]}, "next_atom_beyond_those_A": 2.76, "Voronoi_volume_A3": 13.4, "Bader_charge_e": -0.83}, "top_over_its_two_ends_eV": {"r²SCAN": [0.56, 0.38]}, "top_over_the_lowest_form_eV": {"r²SCAN": 0.92}}, {"hop": 4, "between_forms": ["E", "C"], "atoms_that_move_A": [["F", 3.67]], "F_at_the_top": {"height_A": 1.26, "neighbours_A": {"W": [1.98, 2.0, 2.0, 2.37]}, "next_atom_beyond_those_A": 2.86, "Voronoi_volume_A3": 12.5, "Bader_charge_e": -0.84}, "top_over_its_two_ends_eV": {"r²SCAN": [3.33, 3.51]}, "top_over_the_lowest_form_eV": {"r²SCAN": 3.88}}], "lowest_route_along_[1-10]": {"hops_in_a_repeat": 3, "repeat_A": {"[1-10]": 4.48, "[22-1]": 0.0}, "highest_hop": 2, "migration_barrier_eV": {"r²SCAN": 0.92, "PBEsol": 0.87, "RPBE": 0.88}}, "lowest_route_along_[22-1]": {"hops_in_a_repeat": 2, "repeat_A": {"[1-10]": 2.24, "[22-1]": 4.75}, "highest_hop": 4, "migration_barrier_eV": {"r²SCAN": 3.88, "PBEsol": 3.86, "RPBE": 3.72}}}], "result": {"in the perfect crystal": {"carried_in_r²SCAN_by": "F as an interstitial", "activation_energy_eV": {"r²SCAN": 0.96, "PBEsol": 1.04, "RPBE": 1.14}}, "along [1-10]": {"carried_in_r²SCAN_by": "F as an interstitial", "activation_energy_eV": {"r²SCAN": 0.92, "PBEsol": 0.87, "RPBE": 0.88}}, "along [22-1]": {"carried_in_r²SCAN_by": "F as an interstitial", "activation_energy_eV": {"r²SCAN": 3.88, "PBEsol": 3.86, "RPBE": 3.72}}, "segregation_energy_eV_negative_if_bound": {"r²SCAN": -3.48, "PBEsol": -3.26, "RPBE": -3.12}, "easiest_top_over_the_lowest_state_in_the_perfect_crystal_eV": {"r²SCAN": -2.56, "PBEsol": -2.4, "RPBE": -2.24}, "easiest_direction_less_the_perfect_crystal_eV": {"r²SCAN": -0.03, "PBEsol": -0.18, "RPBE": -0.26}, "agreement": "In PBEsol and RPBE the activation energy is lower along the boundary. In r²SCAN the difference is within 0.05 eV of zero. They span 0.23 eV, or 88% of the largest.", "with_the_segregation_energy_counted": {"about": "That difference plus the segregation energy is the change in the activation energy of the flux of F, while it's dilute and in equilibrium with the perfect crystal. A strongly bound one soon fills its sites, and then gains less.", "easiest_direction_less_the_perfect_crystal_eV": {"r²SCAN": -3.51, "PBEsol": -3.44, "RPBE": -3.38}, "agreement": "The methods agree on the sign. In r²SCAN, PBEsol and RPBE that flux has a lower activation energy along the boundary. They span 0.13 eV, or 4% of the largest."}, "log10_rates": {"about": "The common logarithm of (kT/h) exp(−E/kT), per second, with that activation energy as E. The prefactor is assumed, and entropies and correlation are left out, so it may be off by a few powers of ten.", "at_100_C": {"easiest direction": {"r²SCAN": 0.5, "PBEsol": 1.1, "RPBE": 1.0, "spread": 0.6}, "perfect crystal": {"r²SCAN": -0.1, "PBEsol": -1.2, "RPBE": -2.5, "spread": 2.4}}, "at_400_C": {"easiest direction": {"r²SCAN": 6.3, "PBEsol": 6.6, "RPBE": 6.6, "spread": 0.3}, "perfect crystal": {"r²SCAN": 6.0, "PBEsol": 5.4, "RPBE": 4.6, "spread": 1.4}}}}, "structures": {"of": "F as an interstitial, at the boundary, relaxed in r²SCAN", "cell_A": [[8.9633, 0.0, 0.0], [0.0, 9.507, 0.0], [0.0, 0.0, 26.0919]], "boundary_at_z_A": 13.05, "symbols": "W W W W W W W W W W W W W W W W W W W W W W W W W W W W W W W W W W W W W W W W W W W W W W W W W W W W W W W W W W W W W W W W W W W W W W W W W W W W W W W W W W W W W W W W W W W W W W W W W W W W W W W W W W W W W W W W W W W W W W W W W W W W W W W W W W W W W W W W F", "lowest_form_A": [[-1.12, 2.42, 0.05], [1.12, 4.51, 0.35], [1.12, 1.89, 1.45], [1.12, 1.8, 24.79], [3.36, 2.42, 0.05], [5.6, 4.51, 0.35], [5.6, 1.89, 1.45], [5.6, 1.8, 24.79], [1.12, 7.17, 0.05], [3.36, 9.26, 0.35], [3.36, 6.64, 1.45], [3.36, 6.55, 24.79], [5.6, 7.17, 0.05], [7.84, 9.26, 0.35], [7.84, 6.64, 1.45], [7.84, 6.55, 24.79], [-1.12, 4.04, 2.11], [3.36, 1.34, 2.86], [1.12, 3.48, 3.6], [1.12, 0.82, 4.36], [-1.12, 2.94, 5.08], [3.36, 0.3, 5.84], [1.12, 2.41, 6.59], [-1.12, 4.52, 7.33], [3.36, 1.89, 8.07], [1.12, 4.01, 8.8], [1.12, 1.35, 9.6], [-1.12, 3.48, 10.33], [3.38, 0.78, 10.97], [1.13, 3.0, 11.74], [3.44, 2.39, 13.12], [0.39, 0.18, 13.12], [1.14, 2.92, 14.52], [3.39, 0.74, 15.24], [-1.12, 3.42, 15.93], [1.12, 1.29, 16.66], [1.13, 3.95, 17.44], [3.36, 1.82, 18.16], [-1.12, 4.46, 18.91], [1.12, 2.34, 19.65], [3.36, 0.23, 20.4], [-1.12, 2.86, 21.14], [1.12, 0.74, 21.87], [1.12, 3.4, 22.64], [3.36, 1.26, 23.41], [-1.12, 3.98, 24.08], [3.36, 4.04, 2.11], [7.84, 1.35, 2.86], [5.6, 3.48, 3.6], [5.6, 0.82, 4.36], [3.36, 2.94, 5.08], [7.84, 0.3, 5.84], [5.6, 2.41, 6.58], [3.36, 4.52, 7.32], [7.84, 1.89, 8.06], [5.6, 4.01, 8.8], [5.59, 1.35, 9.57], [3.36, 3.49, 10.33], [7.79, 0.8, 11.0], [5.59, 2.98, 11.73], [7.85, 2.4, 13.11], [5.88, 0.22, 13.21], [5.6, 2.9, 14.51], [7.81, 0.76, 15.23], [3.37, 3.42, 15.93], [5.6, 1.28, 16.67], [5.6, 3.94, 17.43], [7.85, 1.83, 18.18], [3.36, 4.46, 18.91], [5.61, 2.34, 19.66], [7.84, 0.23, 20.41], [3.36, 2.86, 21.14], [5.6, 0.74, 21.88], [5.6, 3.4, 22.64], [7.84, 1.27, 23.4], [3.36, 3.98, 24.08], [1.12, 8.8, 2.12], [5.6, 6.1, 2.86], [3.36, 8.23, 3.6], [3.36, 5.57, 4.36], [1.12, 7.69, 5.09], [5.6, 5.05, 5.83], [3.36, 7.16, 6.58], [1.12, 9.28, 7.33], [5.6, 6.64, 8.06], [3.36, 8.76, 8.81], [3.36, 6.1, 9.56], [1.12, 8.22, 10.34], [5.6, 5.53, 10.99], [3.39, 7.62, 11.7], [5.6, 7.08, 13.09], [3.37, 4.98, 13.41], [3.39, 7.6, 14.51], [5.61, 5.48, 15.2], [1.13, 8.18, 15.9], [3.36, 6.04, 16.66], [3.36, 8.7, 17.42], [5.6, 6.57, 18.16], [1.12, 9.21, 18.9], [3.36, 7.1, 19.66], [5.6, 4.99, 20.4], [1.12, 7.62, 21.14], [3.36, 5.5, 21.88], [3.36, 8.16, 22.64], [5.6, 6.02, 23.4], [1.12, 8.73, 24.08], [5.6, 8.79, 2.11], [10.08, 6.1, 2.86], [7.84, 8.23, 3.6], [7.84, 5.57, 4.36], [5.6, 7.69, 5.08], [10.08, 5.05, 5.83], [7.84, 7.17, 6.58], [5.6, 9.27, 7.33], [10.08, 6.64, 8.07], [7.84, 8.76, 8.8], [7.84, 6.08, 9.55], [5.61, 8.22, 10.32], [10.09, 5.53, 11.01], [7.82, 7.65, 11.72], [10.1, 7.09, 13.09], [7.85, 5.07, 13.46], [7.83, 7.62, 14.51], [10.09, 5.48, 15.18], [5.61, 8.17, 15.92], [7.84, 6.03, 16.68], [7.84, 8.69, 17.44], [10.09, 6.58, 18.15], [5.6, 9.21, 18.9], [7.84, 7.1, 19.66], [10.08, 4.99, 20.4], [5.6, 7.62, 21.14], [7.84, 5.5, 21.88], [7.84, 8.16, 22.64], [10.09, 6.02, 23.4], [5.6, 8.73, 24.08], [2.52, 9.9, 13.12]], "top_of_the_easiest_route_A": [[-1.12, 2.42, 0.05], [1.12, 4.51, 0.35], [1.12, 1.89, 1.45], [1.12, 1.8, 24.79], [3.36, 2.42, 0.05], [5.6, 4.51, 0.35], [5.6, 1.89, 1.45], [5.6, 1.8, 24.79], [1.12, 7.17, 0.05], [3.36, 9.26, 0.35], [3.36, 6.64, 1.45], [3.36, 6.55, 24.79], [5.6, 7.17, 0.05], [7.84, 9.26, 0.35], [7.84, 6.64, 1.45], [7.84, 6.55, 24.79], [-1.12, 4.04, 2.11], [3.36, 1.35, 2.86], [1.12, 3.48, 3.6], [1.13, 0.82, 4.36], [-1.11, 2.94, 5.08], [3.37, 0.3, 5.83], [1.13, 2.42, 6.58], [-1.11, 4.53, 7.33], [3.37, 1.89, 8.06], [1.13, 4.02, 8.81], [1.14, 1.34, 9.56], [-1.13, 3.39, 10.3], [3.38, 0.79, 11.0], [1.18, 2.87, 11.72], [3.37, 2.33, 13.11], [1.1, 0.24, 13.47], [1.11, 2.86, 14.49], [3.34, 0.71, 15.19], [-1.14, 3.4, 15.96], [1.11, 1.28, 16.67], [1.11, 3.93, 17.43], [3.35, 1.81, 18.16], [-1.13, 4.45, 18.91], [1.11, 2.34, 19.66], [3.35, 0.23, 20.4], [-1.13, 2.86, 21.14], [1.11, 0.74, 21.88], [1.12, 3.4, 22.64], [3.36, 1.26, 23.41], [-1.12, 3.98, 24.08], [3.36, 4.04, 2.11], [7.84, 1.35, 2.86], [5.61, 3.48, 3.6], [5.61, 0.82, 4.36], [3.37, 2.94, 5.08], [7.85, 0.3, 5.83], [5.61, 2.42, 6.58], [3.38, 4.53, 7.32], [7.86, 1.89, 8.05], [5.62, 4.02, 8.8], [5.61, 1.35, 9.56], [3.38, 3.47, 10.33], [7.85, 0.79, 11.01], [5.59, 2.93, 11.74], [7.84, 2.33, 13.12], [5.6, 0.23, 13.46], [5.58, 2.85, 14.52], [7.83, 0.72, 15.17], [3.34, 3.41, 15.93], [5.59, 1.27, 16.68], [5.58, 3.93, 17.44], [7.83, 1.8, 18.16], [3.35, 4.45, 18.91], [5.59, 2.34, 19.66], [7.83, 0.23, 20.41], [3.35, 2.86, 21.14], [5.6, 0.74, 21.88], [5.6, 3.4, 22.64], [7.84, 1.26, 23.41], [3.36, 3.98, 24.08], [1.12, 8.8, 2.11], [5.6, 6.1, 2.86], [3.37, 8.23, 3.6], [3.37, 5.57, 4.36], [1.13, 7.7, 5.08], [5.61, 5.06, 5.83], [3.37, 7.17, 6.58], [1.13, 9.28, 7.32], [5.62, 6.65, 8.06], [3.37, 8.78, 8.8], [3.4, 6.11, 9.56], [1.13, 8.24, 10.34], [5.55, 5.54, 10.98], [3.37, 7.72, 11.73], [5.58, 7.1, 13.09], [3.33, 4.99, 13.42], [3.35, 7.62, 14.5], [5.57, 5.48, 15.2], [1.1, 8.16, 15.94], [3.34, 6.03, 16.68], [3.35, 8.69, 17.43], [5.58, 6.56, 18.16], [1.11, 9.2, 18.91], [3.35, 7.09, 19.66], [5.59, 4.98, 20.41], [1.11, 7.61, 21.14], [3.35, 5.49, 21.88], [3.36, 8.15, 22.65], [5.6, 6.02, 23.41], [1.12, 8.73, 24.08], [5.6, 8.8, 2.11], [10.09, 6.1, 2.86], [7.85, 8.23, 3.6], [7.85, 5.57, 4.36], [5.61, 7.7, 5.08], [10.09, 5.06, 5.83], [7.86, 7.17, 6.58], [5.62, 9.28, 7.32], [10.09, 6.65, 8.06], [7.85, 8.77, 8.8], [7.86, 6.12, 9.55], [5.61, 8.25, 10.33], [10.23, 5.56, 10.98], [7.84, 7.79, 11.73], [10.11, 7.13, 13.11], [7.74, 5.01, 13.77], [7.83, 7.62, 14.51], [10.07, 5.47, 15.18], [5.59, 8.16, 15.93], [7.83, 6.04, 16.71], [7.83, 8.68, 17.44], [10.07, 6.56, 18.16], [5.59, 9.2, 18.91], [7.83, 7.1, 19.67], [10.07, 4.98, 20.4], [5.59, 7.61, 21.14], [7.84, 5.49, 21.88], [7.84, 8.15, 22.65], [10.08, 6.02, 23.41], [5.6, 8.73, 24.08], [-0.75, 5.06, 11.7]]}, "run_times": ["search for forms and paths on the learned potential PET-MAD, 24 runs (127 to 137 atoms): 2 to 2,935 s each on 8 vCPUs (AMD EPYC, Intel Xeon).", "search for forms and paths on the learned potential PET-MAD, 2 runs (135 to 137 atoms): 6,172 to 6,650 s each on 16 vCPUs (AMD EPYC).", "r²SCAN relaxations of forms, paths and saddles in the DFT code, 35 runs (128 to 137 atoms): 101 to 4,727 s each on 16 vCPUs (AMD EPYC, Intel Xeon).", "r²SCAN single point, with a search for lower electronic states, in the DFT code, 11 runs (129 to 137 atoms): 44 to 68 s each on one H100.", "PBEsol stresses of the perfect crystal, for its lattice, in the DFT code (1 atoms): 4 s on 16 vCPUs (AMD EPYC).", "PBEsol single point, with a search for lower electronic states, in the DFT code, 7 runs (129 to 137 atoms): 17 to 43 s each on one H100.", "RPBE stresses of the perfect crystal, for its lattice, in the DFT code (1 atoms): 5 s on 16 vCPUs (AMD EPYC).", "RPBE single point, with a search for lower electronic states, in the DFT code, 6 runs (136 to 137 atoms): 24 to 35 s each on one H100.", "r²SCAN single point, with a search for lower electronic states, in the DFT code, 2 runs (128 to 129 atoms): 40 to 42 s each on one H200.", "PBEsol single point, with a search for lower electronic states, in the DFT code, 2 runs (128 to 129 atoms): 18 to 19 s each on one H200.", "RPBE single point, with a search for lower electronic states, in the DFT code, 3 runs (128 to 129 atoms): 16 to 21 s each on one H200.", "r²SCAN relaxations of forms, paths and saddles in the DFT code, 5 runs (129 atoms): 147 to 1,610 s each on 8 vCPUs (AMD EPYC).", "r²SCAN relaxations of forms, paths and saddles in the DFT code, in which at least one calculation stopped for want of memory: 202 s on 8 vCPUs (AMD EPYC).", "r²SCAN single point, with a search for lower electronic states, in the DFT code (128 atoms): 372 s on 16 vCPUs (AMD EPYC).", "PBEsol single point, with a search for lower electronic states, in the DFT code (128 atoms): 125 s on 16 vCPUs (AMD EPYC).", "RPBE single point, with a search for lower electronic states, in the DFT code (128 atoms): 130 s on 16 vCPUs (AMD EPYC)."]}